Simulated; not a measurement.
{"title": "Ordered monolayers of R–CH=CH₂ (R = biphenyl-4-yl) on Si(100)-(2×1), with one H on each dimer atom", "method": "Plane-wave PAW DFT in VASP 6.6.1, at 0 K with no vibrations. rev-vdW-DF2 relaxed the structures, and r²SCAN+rVV10, optB88-vdW and BEEF-vdW are single points on those. The three vdW-DFs use VASP's recommended PAW datasets at 500 eV, and r²SCAN+rVV10 harder ones at 600 eV. The single points have real-space projectors, a dipole correction and on a metal a finer mesh of k-points than the relaxations. Smearing is Gaussian, of 0.15 eV on a metal and otherwise 0.03, and energies are extrapolated to none. At each density, rigid molecules with extended chains were packed from random starts, the learned potential PET-MAD-S with D3 relaxed and varied the best of those, and DFT relaxed the lowest few. The free molecule is the lowest of up to four conformers, with its chain extended.", "known_errors": "This kind of calculation missed our marks against measured monolayers, each of which was compared at its measured density, or else at the one with the lowest energy per molecule. For 33 layers the change of work function was off by 0.5 to 0.6 eV (69 to 87%, by the functional), mostly too negative, which is about as poor as guessing one value. Only 8 of those were measured from a clean face, and there rev-vdW-DF2 was off by 0.4 eV (56%). The tilts of 22 were off by 23° (109%), mostly too large. The thicknesses of 13 were off by 18%, and the densities of 18 by 19%, both mostly too small. The energies are unchecked. A second, harder search of 55 random layers found a packing over 0.1 eV lower for 3 of them, by up to 0.3 eV (16%). It moved their changes of work function, which depend strongly on the packing, by about 0.14 eV (12%) on average, and by up to 1.6 eV. Finer k-points moved 16 layers' energies by at most 0.02 eV (0.3% on average). The layer is a perfect crystal with at most three molecules in its cell, on a flat face. So small a cell can space the heads unevenly, which overstates a layer's crowding. A real layer has disordered chains, domains and pinholes, and may rebuild the face, as thiolates do on Cu, Ag and Au by binding adatoms. The search started from the stated form of the head, with acidic protons free to move, so another form may be lower. No barrier to forming the layer, or to its falling apart, was calculated. The energies leave out the entropy that a gas loses on binding, and any solvent, so they don't by themselves say which density forms. ", "face": {"name": "Si(100)-(2×1), with one H on each dimer atom", "made": "The slab was cut from the bulk crystal, with 7 atomic layers and an H-capped back. The lowest 2 layers and their H are held. It keeps the lattice constants of r²SCAN+rVV10, and was relaxed again in each layer's own cell.", "caveat": "This is the flat monohydride, whereas a wafer that was last cleaned in HF is rougher and richer in H."}, "molecule": {"formula": "C₁₄H₁₂", "smiles": "C=Cc1ccc(cc1)c1ccccc1", "R": "biphenyl-4-yl"}, "equation": "Si–H* + R–CH=CH₂ → Si–CH₂CH₂R*", "notation": "* marks what is on the face, and a negative energy is downhill from the clean face and the gas. A tilt is from the face's normal, and the thickness runs from the clean face's highest atom to each molecule's highest, both other than H, and is averaged over the cell's molecules. The change of work function is that of the vacuum level over the face, against that under the slab. It leaves out band bending.", "layers": [{"molecules_per_nm²": 3.38, "area_per_molecule_Å²": 29.5, "molecules_in_the_cell": 2, "k_points": "2×2", "energy_of_the_equation_per_molecule_eV": {"rev-vdW-DF2": -1.94, "r²SCAN+rVV10": -2.02, "optB88-vdW": -2.2, "BEEF-vdW": -1.6}, "energy_per_area_in_rev-vdW-DF2_eV_per_nm²": -6.6, "change_of_work_function_eV": {"rev-vdW-DF2": -0.57, "r²SCAN+rVV10": -0.56, "optB88-vdW": -0.57, "BEEF-vdW": -0.56}, "tilt_of_each_tail_degrees": [44, 45], "thickness_Å": 9.1, "each_molecule's_bonds_to_the_face_Å": ["C–Si 1.91", "C–Si 1.91"], "packings_relaxed_with_the_potential": 80, "DFT's_other_packings_above_it_eV_per_molecule": [0.05, 0.07]}], "structure_of_one_layer": {"molecules_per_nm²": 3.38, "cell_Å": [[5.436, -5.436, 0.0], [5.436, 5.436, 0.0], [0.0, 0.0, 42.0]], "atoms_Å": ["Si -0.00 -0.00 1.93 held", "H 4.63 4.63 1.01 held", "H 0.81 0.81 1.01 held", "Si 5.44 0.00 1.93 held", "H 4.63 -0.80 1.00 held", "H 6.24 0.80 1.00 held", "Si 4.08 1.36 3.29 held", "Si 4.08 -4.08 3.29 held", "Si 2.74 -0.02 4.66", "Si 8.13 0.03 4.66", "Si 6.79 1.36 6.12", "Si 1.36 1.36 5.94", "Si 5.43 0.00 7.52", "Si 0.03 -0.02 7.28", "Si 4.15 -4.19 8.75", "Si 3.98 1.44 8.76", "Si 8.62 -0.49 10.04", "Si 2.24 0.54 10.07", "Si 2.72 2.72 1.93 held", "H 1.91 1.91 1.01 held", "H 3.52 3.52 1.01 held", "Si 2.72 -2.72 1.93 held", "H 7.35 1.91 1.00 held", "H 3.52 -1.91 1.00 held", "Si 1.36 -1.36 3.29 held", "Si 6.79 -1.36 3.29 held", "Si 5.46 2.69 4.66", "Si 5.41 -2.69 4.66", "Si 4.07 -1.36 6.12", "Si 4.08 4.08 5.95", "Si 2.71 -2.72 7.54", "Si 2.70 2.73 7.27", "Si 6.86 -1.44 8.78", "Si 6.74 4.17 8.83", "Si 5.92 -3.24 10.00", "H 5.50 -2.87 11.41", "Si 4.91 3.22 10.01", "H 5.32 2.73 11.38", "C 8.02 0.37 11.64", "C 7.09 -0.33 12.63", "C 7.75 -1.29 13.60", "C 9.12 -1.58 13.57", "C 9.71 -2.41 14.52", "C 8.95 -2.98 15.56", "C 7.57 -2.71 15.57", "C 6.98 -1.89 14.61", "C 9.61 -3.75 16.63", "C 10.81 -4.44 16.40", "C 11.49 -5.08 17.44", "C 10.97 -5.04 18.74", "C 9.76 -4.38 18.98", "C 9.09 -3.74 17.94", "H 8.91 0.77 12.15", "H 7.49 1.25 11.23", "H 6.28 -0.85 12.09", "H 6.59 0.45 13.23", "H 9.75 -1.12 12.81", "H 10.79 -2.56 14.49", "H 6.93 -3.14 16.35", "H 5.91 -1.69 14.66", "H 11.23 -4.49 15.39", "H 12.42 -5.61 17.24", "H 11.51 -5.52 19.56", "H 9.35 -4.34 19.99", "H 8.17 -3.20 18.15", "C 2.87 0.14 11.83", "C 1.79 -0.36 12.82", "C 2.37 -1.19 13.95", "C 2.15 -0.90 15.30", "C 2.70 -1.70 16.30", "C 3.47 -2.83 16.00", "C 3.65 -3.15 14.64", "C 3.12 -2.34 13.64", "C 4.11 -3.65 17.05", "C 4.33 -5.03 16.86", "C 4.99 -5.79 17.83", "C 5.44 -5.18 19.01", "C 5.21 -3.82 19.21", "C 4.55 -3.06 18.25", "H 3.65 -0.63 11.69", "H 3.38 1.03 12.24", "H 1.05 -0.97 12.28", "H 1.24 0.51 13.24", "H 1.55 -0.03 15.57", "H 2.51 -1.44 17.35", "H 4.26 -4.02 14.36", "H 3.30 -2.59 12.59", "H 3.97 -5.52 15.95", "H 5.16 -6.85 17.66", "H 5.96 -5.78 19.77", "H 5.56 -3.34 20.13", "H 4.42 -1.99 18.40"]}, "run_times": ["rev-vdW-DF2 relaxation of a molecule in VASP, with the learned potential PET-MAD-S choosing the steps (26 atoms): 326 s on 32 vCPUs (AMD EPYC).", "single points of a molecule in VASP, in rev-vdW-DF2, optB88-vdW, BEEF-vdW (26 atoms): 301 s on 32 vCPUs (AMD EPYC).", "single points of a molecule in VASP, in r²SCAN+rVV10 (26 atoms): 720 s on 32 vCPUs (AMD EPYC).", "search over packings with the learned potential PET-MAD-S and D3 (92 atoms): 745 s on 32 vCPUs (AMD EPYC).", "rev-vdW-DF2 relaxation in VASP, with the learned potential PET-MAD-S choosing the steps, 3 runs (92 atoms): 305 to 566 s each on 32 vCPUs (AMD EPYC, Intel Xeon).", "rev-vdW-DF2 relaxation in VASP, with the learned potential PET-MAD-S choosing the steps, 3 runs (40 atoms): 517 to 786 s each on 16 vCPUs (AMD EPYC).", "single points in VASP, in rev-vdW-DF2, optB88-vdW, BEEF-vdW (92 atoms): 500 s on 32 vCPUs (AMD EPYC).", "single points in VASP, in r²SCAN+rVV10, 2 runs (40 to 92 atoms): 286 to 394 s each on 32 vCPUs (AMD EPYC).", "single points in VASP, in rev-vdW-DF2, with spin (92 atoms): 488 s on 32 vCPUs (Intel Xeon).", "single points in VASP, in rev-vdW-DF2, optB88-vdW, BEEF-vdW (40 atoms): 648 s on 16 vCPUs (AMD EPYC)."]}